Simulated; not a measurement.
{"series": "Diffusion of B along the Σ3 (112)[1-10] symmetric tilt boundary of metals", "what_changes": "the host", "about": "These values are gathered from the members' own records, and the series may have further members that aren't given here. A pair of members is compared in the methods that have both. The methods disagree on it if two put it in opposite orders, each by more than any stated margin, and it's otherwise too close to tell if one is within that margin. Signs are counted likewise. A percentage is null where the mean size is within the margin. Agreement between methods doesn't show that they're right.", "quantities": [{"quantity": "activation energy in the easiest direction, in eV", "methods_and_checks": [{"for": ["Al (fcc)", "Cu (fcc)", "Mo (bcc)", "Rh (fcc)", "W (bcc)", "Ir (fcc)"], "about": "r²SCAN forms and saddles in the DFT code, from a learned potential's search, with the other methods as single points on those structures, scaled to their own lattices. They're at 0 K, with one defect in a small periodic cell. Each activation energy counts from the lowest state in its own cell, so a boundary that binds the mover can have a higher one than the crystal and still carry more. H, B, C, N and O were made to travel only as interstitials. This sort missed its lab check, of activation energies in metals. Differences between guests in one metal were off by 0.41 eV, or 148% of their measured size. Differences between metals' self-diffusion were off by 0.50 eV, or 54% of their measured size. Most guests' measurements are of the triple product, which includes segregation, and were compared with the route's top over the guest in the perfect crystal. The median of three of our higher-energy boundaries stood for a polycrystal. Each was taken in its easiest direction, though a real polycrystal needs the harder ones too."}, {"for": ["Co (fcc)", "Ni (fcc)"], "about": "Each activation energy counts from the lowest state in its own cell, so a boundary that binds the mover can have a higher one than the crystal and still carry more. H, B, C, N and O were made to travel only as interstitials. This sort missed its lab check, of activation energies in metals. Differences between guests in one metal were off by 0.41 eV, or 148% of their measured size. Differences between metals' self-diffusion were off by 0.50 eV, or 54% of their measured size. Most guests' measurements are of the triple product, which includes segregation, and were compared with the route's top over the guest in the perfect crystal. The median of three of our higher-energy boundaries stood for a polycrystal. Each was taken in its easiest direction, though a real polycrystal needs the harder ones too."}], "members": [{"member": "Al (fcc)", "r²SCAN": 0.47, "PBEsol": 0.43, "RPBE": 0.38}, {"member": "Co (fcc)"}, {"member": "Ni (fcc)"}, {"member": "Cu (fcc)", "note": "For B as an interstitial, at the boundary: in this narrow cell it can travel through its periodic image, by a closed row of displaced atoms or by leaving a part of itself behind, which is no lone defect's route. Such forms, and the hops whose proposed paths do so, were set aside. ", "r²SCAN": 0.65, "PBEsol": 0.67, "RPBE": 0.6}, {"member": "Mo (bcc)", "r²SCAN": 1.8, "PBEsol": 1.8, "RPBE": 1.79}, {"member": "Rh (fcc)", "r²SCAN": 1.05, "PBEsol": 1.18, "RPBE": 0.99}, {"member": "W (bcc)", "r²SCAN": 2.52, "PBEsol": 2.42, "RPBE": 2.33}, {"member": "Ir (fcc)", "r²SCAN": 1.07, "PBEsol": 1.19, "RPBE": 1.02}]}, {"quantity": "segregation energy of the lowest state, in eV (negative where it's bound)", "methods_and_checks": [{"for": ["Al (fcc)", "Cu (fcc)", "Mo (bcc)", "Rh (fcc)", "W (bcc)", "Ir (fcc)"], "about": "r²SCAN forms and saddles in the DFT code, from a learned potential's search, with the other methods as single points on those structures, scaled to their own lattices. They're at 0 K, with one defect in a small periodic cell. Each activation energy counts from the lowest state in its own cell, so a boundary that binds the mover can have a higher one than the crystal and still carry more. H, B, C, N and O were made to travel only as interstitials. This sort missed its lab check, of activation energies in metals. Differences between guests in one metal were off by 0.41 eV, or 148% of their measured size. Differences between metals' self-diffusion were off by 0.50 eV, or 54% of their measured size. Most guests' measurements are of the triple product, which includes segregation, and were compared with the route's top over the guest in the perfect crystal. The median of three of our higher-energy boundaries stood for a polycrystal. Each was taken in its easiest direction, though a real polycrystal needs the harder ones too."}, {"for": ["Co (fcc)", "Ni (fcc)"], "about": "Each activation energy counts from the lowest state in its own cell, so a boundary that binds the mover can have a higher one than the crystal and still carry more. H, B, C, N and O were made to travel only as interstitials. This sort missed its lab check, of activation energies in metals. Differences between guests in one metal were off by 0.41 eV, or 148% of their measured size. Differences between metals' self-diffusion were off by 0.50 eV, or 54% of their measured size. Most guests' measurements are of the triple product, which includes segregation, and were compared with the route's top over the guest in the perfect crystal. The median of three of our higher-energy boundaries stood for a polycrystal. Each was taken in its easiest direction, though a real polycrystal needs the harder ones too."}], "members": [{"member": "Al (fcc)", "r²SCAN": -0.88, "PBEsol": -0.68, "RPBE": -0.59}, {"member": "Co (fcc)"}, {"member": "Ni (fcc)"}, {"member": "Cu (fcc)", "note": "For B as an interstitial, at the boundary: in this narrow cell it can travel through its periodic image, by a closed row of displaced atoms or by leaving a part of itself behind, which is no lone defect's route. Such forms, and the hops whose proposed paths do so, were set aside. ", "r²SCAN": -1.08, "PBEsol": -1.11, "RPBE": -0.88}, {"member": "Mo (bcc)", "r²SCAN": -1.32, "PBEsol": -1.29, "RPBE": -1.21}, {"member": "Rh (fcc)", "r²SCAN": -1.08, "PBEsol": -1.25, "RPBE": -0.95}, {"member": "W (bcc)", "r²SCAN": -1.69, "PBEsol": -1.64, "RPBE": -1.54}, {"member": "Ir (fcc)", "r²SCAN": -1.59, "PBEsol": -1.73, "RPBE": -1.45}]}, {"quantity": "activation energy in the easiest direction less the perfect crystal's, in eV", "methods_and_checks": [{"for": ["Al (fcc)", "Cu (fcc)", "Mo (bcc)", "Rh (fcc)", "W (bcc)", "Ir (fcc)"], "about": "r²SCAN forms and saddles in the DFT code, from a learned potential's search, with the other methods as single points on those structures, scaled to their own lattices. They're at 0 K, with one defect in a small periodic cell. Each activation energy counts from the lowest state in its own cell, so a boundary that binds the mover can have a higher one than the crystal and still carry more. H, B, C, N and O were made to travel only as interstitials. This sort missed its lab check, of activation energies in metals. Differences between guests in one metal were off by 0.41 eV, or 148% of their measured size. Differences between metals' self-diffusion were off by 0.50 eV, or 54% of their measured size. Most guests' measurements are of the triple product, which includes segregation, and were compared with the route's top over the guest in the perfect crystal. The median of three of our higher-energy boundaries stood for a polycrystal. Each was taken in its easiest direction, though a real polycrystal needs the harder ones too."}, {"for": ["Co (fcc)", "Ni (fcc)"], "about": "Each activation energy counts from the lowest state in its own cell, so a boundary that binds the mover can have a higher one than the crystal and still carry more. H, B, C, N and O were made to travel only as interstitials. This sort missed its lab check, of activation energies in metals. Differences between guests in one metal were off by 0.41 eV, or 148% of their measured size. Differences between metals' self-diffusion were off by 0.50 eV, or 54% of their measured size. Most guests' measurements are of the triple product, which includes segregation, and were compared with the route's top over the guest in the perfect crystal. The median of three of our higher-energy boundaries stood for a polycrystal. Each was taken in its easiest direction, though a real polycrystal needs the harder ones too."}], "members": [{"member": "Al (fcc)", "r²SCAN": -0.55, "PBEsol": -0.46, "RPBE": -0.46}, {"member": "Co (fcc)"}, {"member": "Ni (fcc)"}, {"member": "Cu (fcc)", "note": "For B as an interstitial, at the boundary: in this narrow cell it can travel through its periodic image, by a closed row of displaced atoms or by leaving a part of itself behind, which is no lone defect's route. Such forms, and the hops whose proposed paths do so, were set aside. ", "r²SCAN": -0.31, "PBEsol": -0.31, "RPBE": -0.28}, {"member": "Mo (bcc)", "r²SCAN": 0.52, "PBEsol": 0.57, "RPBE": 0.59}, {"member": "Rh (fcc)", "r²SCAN": -1.11, "PBEsol": -1.13, "RPBE": -1.05}, {"member": "W (bcc)", "r²SCAN": 0.83, "PBEsol": 0.81, "RPBE": 0.77}, {"member": "Ir (fcc)", "r²SCAN": -1.33, "PBEsol": -1.31, "RPBE": -1.24}]}, {"quantity": "activation energy of that mover's dilute flux in the easiest direction less the perfect crystal's, in eV (with the segregation energy counted)", "methods_and_checks": [{"for": ["Al (fcc)", "Cu (fcc)", "Mo (bcc)", "Rh (fcc)", "W (bcc)", "Ir (fcc)"], "about": "r²SCAN forms and saddles in the DFT code, from a learned potential's search, with the other methods as single points on those structures, scaled to their own lattices. They're at 0 K, with one defect in a small periodic cell. Each activation energy counts from the lowest state in its own cell, so a boundary that binds the mover can have a higher one than the crystal and still carry more. H, B, C, N and O were made to travel only as interstitials. This sort missed its lab check, of activation energies in metals. Differences between guests in one metal were off by 0.41 eV, or 148% of their measured size. Differences between metals' self-diffusion were off by 0.50 eV, or 54% of their measured size. Most guests' measurements are of the triple product, which includes segregation, and were compared with the route's top over the guest in the perfect crystal. The median of three of our higher-energy boundaries stood for a polycrystal. Each was taken in its easiest direction, though a real polycrystal needs the harder ones too."}, {"for": ["Co (fcc)", "Ni (fcc)"], "about": "Each activation energy counts from the lowest state in its own cell, so a boundary that binds the mover can have a higher one than the crystal and still carry more. H, B, C, N and O were made to travel only as interstitials. This sort missed its lab check, of activation energies in metals. Differences between guests in one metal were off by 0.41 eV, or 148% of their measured size. Differences between metals' self-diffusion were off by 0.50 eV, or 54% of their measured size. Most guests' measurements are of the triple product, which includes segregation, and were compared with the route's top over the guest in the perfect crystal. The median of three of our higher-energy boundaries stood for a polycrystal. Each was taken in its easiest direction, though a real polycrystal needs the harder ones too."}], "members": [{"member": "Al (fcc)", "r²SCAN": -1.42, "PBEsol": -1.14, "RPBE": -1.05}, {"member": "Co (fcc)"}, {"member": "Ni (fcc)"}, {"member": "Cu (fcc)", "note": "For B as an interstitial, at the boundary: in this narrow cell it can travel through its periodic image, by a closed row of displaced atoms or by leaving a part of itself behind, which is no lone defect's route. Such forms, and the hops whose proposed paths do so, were set aside. ", "r²SCAN": -1.39, "PBEsol": -1.42, "RPBE": -1.16}, {"member": "Mo (bcc)", "r²SCAN": -0.8, "PBEsol": -0.73, "RPBE": -0.63}, {"member": "Rh (fcc)", "r²SCAN": -2.19, "PBEsol": -2.38, "RPBE": -2.0}, {"member": "W (bcc)", "r²SCAN": -0.87, "PBEsol": -0.82, "RPBE": -0.78}, {"member": "Ir (fcc)", "r²SCAN": -2.92, "PBEsol": -3.04, "RPBE": -2.69}]}]}